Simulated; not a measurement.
{"reaction": "TiI4 + GeH4 → TiHI3 + GeH3I", "what": "Exchange of ligands in the gas: I on Ti changes places with H on the Ge of GeH4.", "about": "One reaction of two uncharged molecules in the gas. The first is a precursor for atomic layer or chemical vapour deposition, a fragment of one or the product of its earlier exchanges, and the other a co-reactant, etchant, by-product or radical that it may meet. Such reactions run where doses overlap, and are only analogues of those on a surface. The reaction was listed by rule, so the same pair may react faster in another way, and its molecules may never have been made. Each is taken as a monomer, though some, such as BH3 and many of Al's, dimerise. Formulas show which atoms are joined, and no multiple bonds.", "method": {"program": "PySCF 2.15.1, in Gaussian basis sets with density fitting. Elements beyond Kr have scalar-relativistic core potentials, and lighter ones no relativity.", "search": "The learned potential OrbMol-v2 searched each molecule's shapes, conformers and spins. It sought the path from random guesses with the bonds half made, and by drawing the free molecules together, and followed each saddle down on both sides. Isomers of one complex are taken to interconvert freely.", "structures": "The lowest few forms of each molecule and the lowest path's saddles were relaxed in ωB97X-D3(BJ), in def2-TZVP with def2-SVP on C and H. So were that path's intermediates, and the reactants' complex and the deepest one where the potential binds them by over 34 kJ/mol, in one whole spin. That functional also gave the harmonic vibrations (by finite differences), the dipoles, the Mayer bond orders and the Hirshfeld charges, whose free atoms are spherical, spin-restricted Hartree–Fock ones.", "energies": "Single points on those structures in def2-TZVPD, with no counterpoise correction. ωB97M-V is the main method, and each molecule has the spin that is lowest in it. Open shells are unrestricted, and so is a singlet saddle, pair's complex or molecule with a partly filled d shell, where ωB97X-D3(BJ) finds that lower. Those states were tested for stability only in that functional, from which the others start. The d⁰ molecules of Cr, Ru and Os were tested too, unless a doubt says otherwise, but are taken as open shells only where all four functionals prefer that by 8 kJ/mol or more, since exact exchange favours it. Other singlet molecules are restricted and untested. r²SCAN has no exact exchange, and usually puts barriers too low. Spin–orbit coupling is left out, but for the levels of free O, OH and halogen atoms, which are from separate first-order PBE0 runs in our DFT code.", "CCSD(T)": "On restricted Hartree–Fock orbitals with a frozen core, in def2-TZVPP, plus MP2's change on going to def2-QZVPP. It isn't extrapolated to a complete basis. Transition metals' outer s and p shells, and the d shells of Ga to Br and In to I, are correlated in these valence bases with no counterpoise correction, which overbinds their saddles and complexes (by up to 26 kJ/mol, or 39%, in a few tests in MP2).", "thermal_terms": "Ideal gases at 1 bar, of rigid rotors with unscaled harmonic vibrations, each in one conformer. The entropy of modes under about 100 cm⁻¹ is damped by Grimme's formula. All the methods share these terms.", "rates": "Transition-state theory from the free reactants over each saddle, with Eckart's tunnelling. That is in series with their meeting, as hard spheres 5 Å across, and with the products' parting, by detailed balance with such a meeting (or for a single product, with its falling apart at kT/h). They're forward rates, in the limit of high pressure, with any complex in a steady state. An error of 10 kJ/mol changes one eightfold at 300 °C. The shared entropies' error can be tenfold too, and isn't in the spread."}, "known_errors": ["Against measurements on small molecules, ωB97M-V missed three of our five marks. Its reaction enthalpies are off by 7 kJ/mol on average (8%) in 27 cases with no transition metal, which passed, and by 20 (24%) in 14 with one, which missed. Its 16 rates of abstraction are off threefold on average, which passed. Its 12 other rates are off twentyfold, and their changes between like cases by 106%, which missed. The worst are its only two of transition metals: Ti(NMe2)4 with NH3 is ten million times too slow, for no known reason, and Fe(CO)4 with H2, which changes spin, 20,000 times too fast. Its 20 activation energies are off by 7 kJ/mol (42%), which missed. In that order CCSD(T), which lacks that Ti case, is off by 6%, 16%, elevenfold, eightfold and 21%. Four more cases have no calculated rate. Nearly all the rates are of silanes and germanes, and none is of Mo, W, Ru, Rh or Ir, nor of an exchange between centres, a silylation, an addition to an oxo or a transfer of O.", "In 47 random cases with a rate, most of them small, a separate search from other random starts gave one over ten times higher in 1 (2%), by 300,000 times, and over ten times lower in 2.", "DFT refines only the potential's lowest saddle for a stage, unless that fails. "], "molecules": {"TiI4": {"spin": "singlet", "reacting_bonds": ["Ti–I 2.49 Å, order 1.33"], "dipole_D": 0.0, "symmetry_number": 12}, "GeH4": {"spin": "singlet", "reacting_bonds": ["Ge–H 1.53 Å, order 0.96"], "charges_e": ["Ge +0.24"], "dipole_D": 0.0, "symmetry_number": 12}, "TiHI3": {"spin": "singlet", "reacting_bonds": ["Ti–H 1.65 Å, order 0.97"], "dipole_D": 0.35, "symmetry_number": 3}, "GeH3I": {"spin": "singlet", "reacting_bonds": ["Ge–I 2.49 Å, order 1.04"], "charges_e": ["Ge +0.27"], "dipole_D": 1.6, "symmetry_number": 3}}, "reaction_enthalpy_at_298_K_kJ_mol": {"ωB97M-V": 80.3, "PBE0-D3(BJ)": 98.1, "r²SCAN-D4": 106.8, "CCSD(T)": 106.8, "range": "26.5 kJ/mol, 27% of their mean size", "signs": "agree"}, "of_which_zero_point_kJ_mol": -1.1, "reaction_entropy_at_298_K_J_mol_K": 41.1, "ωB97M-V_reaction_free_energy_at_1_bar_kJ_mol": {"100 °C": 64.3, "200 °C": 59.2, "300 °C": 53.9, "400 °C": 48.4}, "paths": [{"whole_spin": "singlet", "tries": 192, "path": "The lowest found. A lower one may exist.", "stages": [{"saddle_between": "the reactants' complex and the products' complex, by descents in DFT", "imaginary_mode_cm-1": "198i", "enthalpy_over_the_free_reactants_at_298_K_kJ_mol": {"ωB97M-V": 125.8, "PBE0-D3(BJ)": 111.6, "r²SCAN-D4": 126.4, "CCSD(T)": 126.1, "range": "14.8 kJ/mol, 12% of their mean size", "signs": "agree"}, "of_which_zero_point_kJ_mol": 1.7, "entropy_at_298_K_J_mol_K": -122.9, "parting": ["Ti–I 2.68 Å, order 0.84", "Ge–H 1.77 Å, order 0.37"], "forming": ["Ti–H 1.73 Å, order 0.52", "Ge–I 2.78 Å, order 0.56"], "other_bonds_between_the_two": ["Ti–Ge 3.31 Å, order 0.17"], "charge_on_the_first_reactants_atoms_e": -0.05, "structure_Å": "Ti 0.00 0.00 0.00; I -0.39 1.46 2.00; I -2.28 -0.38 -1.06; I 0.88 -2.27 0.59; I 0.84 1.15 -2.27; Ge 3.02 1.23 -0.54; H 3.76 1.92 -1.71; H 3.75 -0.09 -0.26; H 2.96 2.25 0.61; H 1.65 0.46 0.27"}]}], "rates": {"°C": [100, 200, 300, 400], "log10_rate_constant_cm3_per_molecule_and_s": {"ωB97M-V": [-30.5, -26.7, -24.2, -22.4], "PBE0-D3(BJ)": [-28.5, -25.1, -22.9, -21.3], "r²SCAN-D4": [-30.6, -26.8, -24.2, -22.4], "CCSD(T)": [-30.6, -26.7, -24.2, -22.4], "range": [2.1, 1.7, 1.3, 1.1]}, "ωB97M-V_log10_chance_per_collision": [-20.9, -17.2, -14.7, -12.9], "ωB97M-V_limited_at_300_°C_by": "a saddle", "ωB97M-V_tunnelling_factor_at_the_highest_saddle": [1.0, 1.0, 1.0, 1.0]}, "notes_on_the_results": {"doubts": ["TiI4 didn't converge in PW6B95-D3(BJ)."]}, "run_times": ["search over shapes, conformers and spins, with the learned potential OrbMol-v2, 4 runs (5 atoms): 10 to 17 s each on 4 vCPUs (AMD EPYC, Intel Xeon).", "ωB97X-D3(BJ) relaxations and vibrations, and single points in four functionals, in PySCF, 2 runs (5 atoms): 229 to 1,523 s each on 8 vCPUs (AMD EPYC, Intel Xeon).", "ωB97X-D3(BJ) relaxations and vibrations, and single points in four functionals, in PySCF, 2 runs (5 atoms): 24 to 99 s each on 4 vCPUs (AMD EPYC).", "search for a reaction's path, with the learned potential OrbMol-v2, 2 runs (10 atoms): 162 to 375 s each on 16 vCPUs (AMD EPYC).", "ωB97X-D3(BJ) saddle search and vibrations, and single points in four functionals, in PySCF (10 atoms): 3,271 s on 16 vCPUs (AMD EPYC).", "CCSD(T) in a triple-zeta basis, and MP2 in that and a quadruple-zeta one, in PySCF (10 atoms): 4,775 s on 32 vCPUs (AMD EPYC).", "CCSD(T) in a triple-zeta basis, and MP2 in that and a quadruple-zeta one, in PySCF, 2 runs (5 atoms): 695 to 2,501 s each on 16 vCPUs (AMD EPYC, Intel Xeon).", "CCSD(T) in a triple-zeta basis, and MP2 in that and a quadruple-zeta one, in PySCF, 2 runs (5 atoms): 44 to 60 s each on 4 vCPUs (AMD EPYC)."]}